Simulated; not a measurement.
{"formula": "P2Se2O9", "space_group": "Cc", "property": "surface energy and band edges", "of": {"face": "(1 3 0)", "terminations": ["O, with half a plane of O at 0.94 Å and O at 1.09 Å beneath it as cut", "half a plane of O, with O at 0.17 Å, 2 O at 0.85 Å and Se at 1.07 Å beneath it as cut"]}, "method": {"name": "r²SCAN on a slab", "program": "dft"}, "notes": ["The cut isn't flat, but goes round some atoms.", "The cut breaks 7.5 Se–O (1.78 to 2.28 Å) bonds per nm², for the two new faces together.", "The slab's two sides differ, so its energy and stress are their means, and any pair of numbers is in the order of the terminations.", "The slab is bare and stoichiometric. A learned potential (PET-OMat) chose its cut.", "The remaining notes are on the crystal's structure and ground state.", "The gap in r²SCAN is typically 20 to 30% too narrow, by our tests."], "caution": "Some of these results are doubtful; see the notes after them.", "structure": {"cell": {"a": 5.175, "b": 13.237, "c": 9.312, "beta": 103.19}, "sites": [["P", "4a", 0, 0.0973, 0], ["P", "4a", 0.066, 0.1876, 0.5842], ["Se", "4a", 0.0278, 0.4627, 0.0449], ["Se", "4a", 0.2495, 0.1985, 0.2936], ["O", "4a", 0.01, 0.204, 0.9454], ["O", "4a", 0.0151, 0.1863, 0.4085], ["O", "4a", 0.0384, 0.2922, 0.6418], ["O", "4a", 0.0669, 0.0952, 0.1736], ["O", "4a", 0.1979, 0.027, 0.947], ["O", "4a", 0.2181, 0.4466, 0.4419], ["O", "4a", 0.3513, 0.1473, 0.6399], ["O", "4a", 0.3644, 0.3861, 0.1244], ["O", "4a", 0.4888, 0.1071, 0.3776]], "relaxed_in": "r²SCAN", "starting_structure": "a guess, made by putting other elements into another crystal's structure, and relaxing or resizing it with learned potentials", "slab": {"atoms": 156, "thickness_A": 19.9, "surface_cell": {"a": 9.31, "b": 10.2, "gamma": 100.0}}}, "values": {"mean_surface_energy_J_per_m2": null, "ionisation_energy_eV": null, "electron_affinity_eV": null}, "ground_state": {"method": "r²SCAN", "program": "dft", "energy_above_hull_meV_per_atom": 36, "magnetic_order": "none"}, "notes_on_the_results": {"notes": ["As cut, the slab has an electric field inside, from a polar cut or from charge that passes between its sides, and it wasn't relaxed. Another termination of this face needn't have one. Such a field tilts a slab's levels, and makes its energy depend on its thickness. So its figures are unreliable, and none is given as a value."], "on_the_method": {"known_error": "None applies, since it gives no value."}}, "run_times": {"this_property": ["The learned potential PET-OMat, first guess at the structure, which DFT may not use (26 atoms): 16 s on 4 vCPUs (AMD EPYC).", "The learned potential PET-OMat, screening and relaxations of candidate slabs, 7 runs: from 11 s (at most 128 atoms) to 11 min (at most 128 atoms, 13 faces) on 16 vCPUs, summing to 32 min.", "r²SCAN single point, 20 runs: from 19 s (52 atoms, 24 k-points) to 15 min (130 atoms, 48 k-points, cell with vacuum) on 16 vCPUs (AMD EPYC), summing to 71 min.", "r²SCAN single point, 5 runs: from 20 s (26 atoms, 48 k-points) to 33 s (26 atoms, 54 k-points) on 4 vCPUs, summing to 2.1 min.", "r²SCAN relaxation in a fixed cell, 4 runs (cell with vacuum): from 35 s (52 atoms, 8 k-points, 10 steps) to 3.8 min (156 atoms, 4 k-points, 16 steps) on 16 vCPUs (AMD EPYC), summing to 7.2 min.", "r²SCAN single point with band energies, 2 runs (cell with vacuum): 68 s (78 atoms, 12 k-points, bands at 22 k-points) and 3.5 min (156 atoms, 6 k-points, bands at 14 k-points) on 16 vCPUs (AMD EPYC).", "r²SCAN single point with band energies, 2 runs (26 atoms, 24 k-points, bands at 1 k-point): 13 to 14 s each on 4 vCPUs (AMD EPYC).", "HSE06 single point with band energies (26 atoms, 24 k-points, bands at 3 k-points): 38 s on 16 vCPUs (AMD EPYC).", "HSE06 single point, 2 runs (cell with vacuum): 78 s (52 atoms, 6 k-points) and 2.9 min (104 atoms, 4 k-points) on 16 vCPUs (AMD EPYC).", "Together these used 32 vCPU-hours.", "These runs were for 6 cuts of its faces together."]}}